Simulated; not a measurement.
{"series": "The slip by [0 0 0 1] on (0 1 -1 0) in WC-type crystals", "what_changes": "the crystal", "about": "These values are gathered from the members' own records, and the series may have further members that aren't given here. A pair of members is compared in the methods that have both. The methods disagree on it if two put it in opposite orders, each by more than any stated margin, and it's otherwise too close to tell if one is within that margin. Signs are counted likewise. A percentage is null where the mean size is within the margin. Agreement between methods doesn't show that they're right.", "quantities": [{"quantity": "the highest energy on the straight path, in mJ/m²", "methods_and_checks": ["r²SCAN relaxed a member in the DFT code, with plane waves and PAW, and any other functional is a single point on that structure, scaled to its own volume but for HSE06 and TASK. The energy of slip hasn't been checked against measurements."], "members": [{"member": "MoC", "r2SCAN": 2397.0, "PBEsol": 2494.0, "RPBE": 2198.0, "LDA": 2557.0}, {"member": "MoP", "r2SCAN": 1954.0, "PBEsol": 2132.0, "RPBE": 1801.0, "LDA": 2181.0}, {"member": "WC", "r2SCAN": 3077.0, "PBEsol": 3088.0, "RPBE": 2801.0, "LDA": 3140.0}], "agreement": {"margin": 5.0, "all methods": {"on_each_member's_sign": {"agree": 3, "disagree": 0}, "on_each_pair's_order": {"agree": 3, "disagree": 0}}, "PBEsol against r2SCAN": {"on_each_member's_sign": {"agree": 3, "disagree": 0}, "on_each_pair's_order": {"agree": 3, "disagree": 0}, "mean_difference": 95.3, "mean_absolute_difference_as_percent_of_the_mean_size": 3.9, "mean_absolute_difference_in_changes_between_members_as_percent_of_their_mean_size": 14.9}, "RPBE against r2SCAN": {"on_each_member's_sign": {"agree": 3, "disagree": 0}, "on_each_pair's_order": {"agree": 3, "disagree": 0}, "mean_difference": -209.0, "mean_absolute_difference_as_percent_of_the_mean_size": 8.5, "mean_absolute_difference_in_changes_between_members_as_percent_of_their_mean_size": 11.0}, "LDA against r2SCAN": {"on_each_member's_sign": {"agree": 3, "disagree": 0}, "on_each_pair's_order": {"agree": 3, "disagree": 0}, "mean_difference": 150.0, "mean_absolute_difference_as_percent_of_the_mean_size": 6.1, "mean_absolute_difference_in_changes_between_members_as_percent_of_their_mean_size": 14.6}}}]}